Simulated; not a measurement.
{"film": "amorphous In–Ga–Mg oxide (In:Ga:Mg = 1:1:1)", "defect": "one H in an oxygen vacancy", "series": "Single H atoms in oxygen vacancies in amorphous In–Ga–Mg oxide (In:Ga:Mg = 1:1:1), from site to site", "method": "Plane-wave PAW DFT in our DFT code, at the one k-point (¼, ¼, ¼) and at the film's own fixed lattice. r²SCAN found the structures, with the middle of a smooth cutoff at 330 eV in the searches and then at 540 eV. HSE06, DD-PBE0 and HISS are single points at those structures, at 510 eV. DD-PBE0 has 1/ε∞ = 0.3 of exact exchange, by the film's calculated ε∞, and HISS is a double range-separated hybrid. An even number of electrons was relaxed without spin, and then tested for a lower magnetic state in r²SCAN, but in the hybrids only at saddles with a narrow gap. \"HSE06, relaxed\" is no single point, but has each structure converged again in HSE06. At each charge DFT relaxed starting structures about the site, and for a full shell that stayed there a learned potential proposed more. The lowest form at the site was taken, which needn't be the lowest in the cell. Where hops were searched, it then settled, step by step, into any lower minimum that it reaches with its electrons kept, either over less than 0.2 eV or, if that minimum is no hop away, by a way no higher than its lowest hop. Values are for the settled form unless they say otherwise. Only forms with the H on metal were searched, and a hydroxyl beside trapped electrons may lie lower, as one did by 1.1 eV in r²SCAN in a cell of amorphous SnO₂. Further electrons count as the defect's if a metal within 4.2 Å of the H has a good share of them, so their trap may be a new bond beside it. Some starts at −1 moved metals, an O or the H by 1 to 3 Å to make room for one, and how fast such a form arises is unknown. The learned potential followed up only the first round of those starts, and only where that gave a new or lower form. A hop moves an O or H by over 1.5 Å to another site, or changes what an H is bonded to. It keeps any trapped electrons at every minimum and saddle on its way, and in r²SCAN has a barrier back of at least 0.15 eV. Its barrier is r²SCAN's highest saddle over the start, with no zero-point energy or correction for images. Where it has several, those within 0.1 eV of that one were tested too, and some lower ones, as where its prefactor is large. Its rate adds the waiting time over any of them that lengthens the wait by a quarter or more in some method. An untested one may still be the slowest. A rate is along that one way, and counts no time in any minimum but the start. A hop's end may fall further. A single hop may be undone, so these aren't the activation energies of diffusion. Climbing-image nudged elastic bands (NEBs) ran towards the likeliest neighbouring minima. A saddle was sought at each hump, and any that converged was relaxed down both sides, until saddles, or NEBs with no hump, joined the two ends, or a few rounds had run. The lowest hops found are given, with each sort of end in turn. Rates are from harmonic transition-state theory with quantum modes and no thermal expansion, times Skodje and Truhlar's tunnelling factor for a parabolic barrier. A prefactor is one saddle's rate divided by exp(−barrier/kT), so it includes the zero-point energy, which the barrier leaves out. Every method's rate has r²SCAN's prefactor, in which any other mode within 15 cm⁻¹ of zero counts as 15. The modes are the whole cell's, at the lower cutoff. Structures and charges are r²SCAN's. A metal counts as bonded to O and to H within 2.65 and 2.45 Å for In, 2.35 and 2.2 Å for Ga and 2.65 and 2.45 Å for Mg. A bond to O is broken or made if it passes that by 0.15 Å on both sides. Coordinates are in Å from the O, the vacant site, the H or the middle of two H.", "film's_making": "The film is modelled by 6 cubic and periodic cells of 154 atoms, with no surface and no hydrogen of their own. They're fully oxidised (In at +3, Ga at +3, Mg at +2), so no cation dopes them, and they have no carriers. A learned potential cooled each from a melt, at 30 K/ps from 1,900 to 700 K, at no pressure. Its cations began mixed at random, and cells so small can't show whether they would separate. r²SCAN relaxed the cells to zero pressure, though a cube keeps a shear stress, mostly of 1 to 2 GPa, and aged them: it put a vacancy (neutral, and +2) or a proton at each O, or a hydride beside each metal atom, relaxed, undid that and relaxed again, and kept forms that were over 0.04 eV lower with no O–O or metal–metal bond. A wider search can still find lower ones. A sputtered or ALD film isn't made so, and its structure may differ.", "known_errors": "A random sample of defects was repeated, across some tens of amorphous oxides of In or Sn with various other cations. At the same structures, 55 r²SCAN barriers differed in VASP by 0.04 eV (root mean square; 5% of their mean). Against the RPA at the same structures, 227 barriers differed by 14% of their mean in r²SCAN, 8% in HSE06, 7% in DD-PBE0 and 18% in HISS (root mean squares). On average r²SCAN's were 7% lower, and HISS's 7% higher. The following tests are of the same methods in amorphous In–Ga–Zn oxides, and not in this film. At 34 sites r²SCAN's search was repeated with twice the effort and another seed. Of their 50 lowest barriers, 37 stayed within 0.05 eV. The rest moved by a median of 24%, and three several-fold, mostly as the defect began in another form. At the full cutoff and with opposite finite differences, 12 hops' r²SCAN prefactors moved by 0.08 of a decade (root mean square; 20%), but the harmonic approximation itself wasn't tested. Converged again in cells eight times as large, in r²SCAN at the lower cutoff, 61 barriers moved by 0.10 eV (root mean square; 12% of their mean), and most where the defect rearranges the film widely. Nine more had saddles whose filled level lay over r²SCAN's conduction edge or within 0.3 eV of it, and at least four of those ionised. Even with their electrons kept at the defect, the nine fell by 25% on average (17% in HSE06 at those structures), and two by over 75%.", "lab_check": "Nothing that this method gives for defects in this film has been checked against measurements. Against six measured amorphous oxides with Sn or Mg, HSE06's gaps were on average 31% too narrow, and HISS's and DD-PBE0's 12 and 15% off (root mean squares). What follows is of the same method in oxides of In, Ga and Zn alone. We found no measured barrier or rate that is known to be this defect's, so these values are unchecked. Models of films' anneals and transistors' drift that were built on like calculations have missed their tests against measurements.", "cell": {"atoms": "In22 Ga22 Mg22 O88", "side_Å": 12.36, "film's_density_g/cm³": 5.2}, "site": "cell 3, site 107 (InGaMg), an O that was chosen at random, apart from its cell's others", "charges": [{"charge": "+1", "start": {"vacant_O_site_in_the_perfect_film": {"its_metals_(and_how_many_O_each_has)": "Ga at 1.84 Å (4 O), Mg at 2.06 Å (6 O), In at 2.07 Å (5 O)", "Bader_charge_e": -1.36, "electron's_potential_energy_over_the_mean_at_O_eV": 0.28}, "hydrogen_is": "H on metal", "hydrogen": [{"nearest_O_Å": 2.793, "its_metals": "In at 1.76 Å (5 O)", "Bader_charge_e": -0.42}]}, "search": "50 relaxations at neighbouring places, 31 NEBs and 35 saddles", "hops": [{"hop": "from H on metal to a hydroxyl", "saddles_on_the_way": 1, "H_moves_Å": [1.75], "film's_change": {"furthest_move": "O by 0.38 Å"}, "saddle": {"its_unstable_mode_moves_most": "H", "hydrogen": [{"nearest_O_Å": 1.446, "next_O_Å": 2.84, "between_those_O_Å": 3.15, "nearest_O's_metals": "Ga at 1.95 Å (5 O), Ga at 2.02 Å (5 O), Mg at 2.09 Å (5 O)", "its_metals": "In at 1.90 Å (4 O)", "Bader_charge_e": 0.04}], "atoms_within_3.5_Å_of_the_moving_H_xyz": "H 0.00 0.00 0.00; O 0.11 1.24 -0.73; In -0.57 -1.25 1.31; Ga 2.02 1.71 -0.25; Ga 0.58 0.64 -2.52; In -2.47 0.42 -1.10; Mg -0.71 2.63 0.60; O -0.50 1.52 2.35; O -1.19 -0.23 -2.70; O -2.60 -1.48 -0.07; O 2.61 0.77 1.29; O -2.62 1.76 0.53; O 2.40 1.00 -1.91; Mg 2.73 -1.52 1.40; O 1.19 3.11 0.85; O 0.89 -1.43 3.01", "imaginary_wavenumber_cm⁻¹": 936}, "end": {"hydrogen_is": "a hydroxyl", "hydrogen": [{"nearest_O_Å": 1.0, "next_O_Å": 2.8, "between_those_O_Å": 2.76, "nearest_O's_metals": "Ga at 2.04 Å (5 O), Mg at 2.11 Å (5 O), Ga at 2.14 Å (5 O)", "Bader_charge_e": 0.49}], "trapped_electrons": {"of_the_highest_filled_level": "In with 4 O has 31% (and gains 1.02 e)"}}, "end_over_the_start_eV": {"r²SCAN": 0.17, "HSE06": 0.01, "DD-PBE0": 0.01, "HISS": 0.06, "HSE06, relaxed": 0.02}, "barrier_eV": {"r²SCAN": 0.68, "HSE06": 0.66, "DD-PBE0": 0.68, "HISS": 0.74, "HSE06, relaxed": 0.67}, "barrier's_range_across_methods": {"eV": 0.09, "percent_of_their_mean": 13}, "zero-point_change_eV": -0.02, "rates": {"100 °C": {"prefactor_THz": 7.3, "log10_of_the_rate_per_second": {"r²SCAN": 3.7, "HSE06": 4.0, "DD-PBE0": 3.6, "HISS": 2.8, "HSE06, relaxed": 3.8}, "range_in_decades": 1.2, "H's_rate_over_D's": 2.3}, "250 °C": {"prefactor_THz": 4.4, "log10_of_the_rate_per_second": {"r²SCAN": 6.1, "HSE06": 6.3, "DD-PBE0": 6.1, "HISS": 5.5, "HSE06, relaxed": 6.2}, "range_in_decades": 0.8, "H's_rate_over_D's": 1.8}, "400 °C": {"prefactor_THz": 3.6, "log10_of_the_rate_per_second": {"r²SCAN": 7.5, "HSE06": 7.6, "DD-PBE0": 7.4, "HISS": 7.0, "HSE06, relaxed": 7.6}, "range_in_decades": 0.6, "H's_rate_over_D's": 1.6}}}, {"hop": "from H on metal to a hydroxyl", "saddles_on_the_way": 1, "H_moves_Å": [2.47], "film's_change": {"furthest_move": "In by 0.78 Å", "move_over_0.5_Å": "1 In, 1 Ga and 1 O", "bonds_broken": "2 In–O", "bonds_made": "1 Ga–O"}, "saddle": {"its_unstable_mode_moves_most": "H", "hydrogen": [{"nearest_O_Å": 1.508, "its_metals": "In at 1.77 Å (3 O)", "Bader_charge_e": 0.02}], "atoms_within_3.5_Å_of_the_moving_H_xyz": "H 0.00 0.00 0.00; O -1.43 -0.22 -0.43; In 0.96 0.60 1.36; In -1.25 1.75 -1.28; O 0.74 -2.29 1.06; O 0.08 -1.88 -2.04; Ga 1.25 -2.48 -0.72; Ga -2.64 -0.89 0.87; Ga -1.81 -1.67 -1.70; O -0.78 0.94 2.83; O 0.07 1.15 -2.86; O 1.42 2.77 -0.99; O -1.35 3.06 0.38; O 0.84 2.73 2.00", "imaginary_wavenumber_cm⁻¹": 783}, "end": {"hydrogen_is": "a hydroxyl", "hydrogen": [{"nearest_O_Å": 0.979, "next_O_Å": 2.26, "between_those_O_Å": 3.14, "nearest_O's_metals": "Ga at 1.94 Å (4 O), Ga at 2.19 Å (5 O), In at 2.25 Å (5 O)", "Bader_charge_e": 0.57}], "trapped_electrons": {"of_the_highest_filled_level": "In with 3 O has 38% (and gains 1.10 e)"}}, "end_over_the_start_eV": {"r²SCAN": 0.35, "HSE06": 0.15, "DD-PBE0": 0.15, "HISS": 0.2, "HSE06, relaxed": 0.15}, "barrier_eV": {"r²SCAN": 1.15, "HSE06": 1.06, "DD-PBE0": 1.07, "HISS": 1.13, "HSE06, relaxed": 1.07}, "barrier's_range_across_methods": {"eV": 0.09, "percent_of_their_mean": 8}, "zero-point_change_eV": 0.03, "rates": {"100 °C": {"prefactor_THz": 0.53, "log10_of_the_rate_per_second": {"r²SCAN": -3.8, "HSE06": -2.6, "DD-PBE0": -2.8, "HISS": -3.5, "HSE06, relaxed": -2.7}, "range_in_decades": 1.2, "H's_rate_over_D's": 1.9}, "250 °C": {"prefactor_THz": 0.49, "log10_of_the_rate_per_second": {"r²SCAN": 0.6, "HSE06": 1.5, "DD-PBE0": 1.4, "HISS": 0.8, "HSE06, relaxed": 1.4}, "range_in_decades": 0.8, "H's_rate_over_D's": 1.6}, "400 °C": {"prefactor_THz": 0.47, "log10_of_the_rate_per_second": {"r²SCAN": 3.1, "HSE06": 3.7, "DD-PBE0": 3.6, "HISS": 3.2, "HSE06, relaxed": 3.7}, "range_in_decades": 0.7, "H's_rate_over_D's": 1.5}}}, {"hop": "H moves among the metals", "saddles_on_the_way": 2, "H_moves_Å": [4.02], "film's_change": {"furthest_move": "In by 1.00 Å", "move_over_0.5_Å": "1 In, 2 O and 1 Ga", "bonds_broken": "1 In–O and 1 Ga–O", "bonds_made": "1 In–O and 2 Ga–O"}, "saddle": {"its_unstable_mode_moves_most": "H", "hydrogen": [{"nearest_O_Å": 2.01, "its_metals": "In at 1.71 Å (4 O)", "Bader_charge_e": -0.3}], "atoms_within_3.5_Å_of_the_moving_H_xyz": "H 0.00 0.00 0.00; In -1.65 -0.05 -0.44; O 0.51 1.71 0.91; Mg 2.32 0.42 -0.81; O -0.98 -2.05 -1.15; In 0.77 -2.36 0.60; O 1.95 -1.59 -0.86; O 0.47 -1.60 2.52; In -0.97 1.70 2.33; O -2.56 1.67 0.76; Mg 2.03 1.16 2.12; O -1.90 -0.07 2.74; O 3.34 0.47 0.82", "imaginary_wavenumber_cm⁻¹": 208}, "end": {"hydrogen_is": "H on metal", "hydrogen": [{"nearest_O_Å": 2.4, "its_metals": "In at 1.83 Å (5 O), In at 2.03 Å (5 O)", "Bader_charge_e": -0.42}]}, "end_over_the_start_eV": {"r²SCAN": 1.29, "HSE06": 1.21, "DD-PBE0": 1.18, "HISS": 1.14, "HSE06, relaxed": 1.22}, "barrier_eV": {"r²SCAN": 1.54, "HSE06": 1.48, "DD-PBE0": 1.47, "HISS": 1.52, "HSE06, relaxed": 1.49}, "barrier's_range_across_methods": {"eV": 0.07, "percent_of_their_mean": 5}, "zero-point_change_eV": 0.04, "rates": {"100 °C": {"prefactor_THz": 0.34, "log10_of_the_rate_per_second": {"r²SCAN": -9.3, "HSE06": -8.5, "DD-PBE0": -8.4, "HISS": -9.0, "HSE06, relaxed": -8.6}, "range_in_decades": 0.9, "H's_rate_over_D's": 1.3}, "250 °C": {"prefactor_THz": 0.42, "log10_of_the_rate_per_second": {"r²SCAN": -3.3, "HSE06": -2.7, "DD-PBE0": -2.6, "HISS": -3.0, "HSE06, relaxed": -2.8}, "range_in_decades": 0.7, "H's_rate_over_D's": 1.3}, "400 °C": {"prefactor_THz": 0.46, "log10_of_the_rate_per_second": {"r²SCAN": 0.1, "HSE06": 0.6, "DD-PBE0": 0.6, "HISS": 0.3, "HSE06, relaxed": 0.5}, "range_in_decades": 0.5, "H's_rate_over_D's": 1.3}}}]}], "note_on_the_runs": "A run of rough relaxations has up to four, with the time of all and the steps of the longest.", "run_times": ["rough r²SCAN relaxations of a search, in our DFT code, 18 runs (154 atoms): 382 to 966 s each on 4 vCPUs (AMD EPYC, AMD EPYC 9755, Intel Xeon).", "rough r²SCAN bands, with their saddles and descents, in our DFT code, 31 runs (154 atoms): 235 to 5,061 s each on 4 vCPUs (AMD EPYC, AMD EPYC 9755, Intel Xeon).", "r²SCAN saddle search and single point, in our DFT code, 3 runs (154 atoms): 184 to 270 s each on 8 vCPUs (AMD EPYC, Intel Xeon).", "single points in HSE06, DD-PBE0, HISS, with the search for lower states, in our DFT code, 6 runs (154 atoms): 35 to 49 s each on one H100.", "HSE06 saddle search and single point, in our DFT code, 3 runs (154 atoms): 30 to 32 s each on one H100.", "r²SCAN relaxation and single point, in our DFT code, 3 runs (154 atoms): 168 to 279 s each on 8 vCPUs (AMD EPYC, Intel Xeon).", "HSE06 relaxation and single point, in our DFT code, 3 runs (154 atoms): 22 to 28 s each on one H100.", "the whole cell's rough r²SCAN force constants, by finite differences, in our DFT code, 4 runs (154 atoms): 160 to 181 s each on one H100."]}